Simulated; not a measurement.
{"reaction": "Hf(N(CH3)2)3Cp + Si(OH)(NH2)3 → Hf(OSi(NH2)3)(N(CH3)2)2Cp + HN(CH3)2", "site": "Si(OH)(NH2)3 stands for a silanol on nitride. The surface is silicon nitride.", "what": "Exchange. It breaks Hf–N and H–O, and makes Hf–O and H–N.", "abbreviations": {"Cp": "cyclopentadienyl, C5H5"}, "about": "In area-selective deposition, unwanted growth often starts at a few sites or flaws of the surface that should stay bare. This is one first reaction at such a site, of a precursor, a fragment of one, an inhibitor, a co-reactant or a by-product. The second reactant is a small molecule that stands for one site of a surface, and its other groups only cap the bonds that would go on into the solid. It's free in the gas, so it lacks the solid's stiffness, crowding and neighbouring sites, and a cap that bends round and binds can set a value or a trend. Each molecule is taken as a monomer, though some dimerise, as many of Al's do. The entropies and rates are those of two free molecules, so they don't give a chance of sticking to a surface. The reaction was listed by rule, so the same pair may react faster in another way, and its molecules may never have been made. A complex may be held by a cap, and needn't be the lowest. Formulas show which atoms were joined at the start, and no multiple bonds.", "method": {"program": "PySCF 2.15.1, in Gaussian basis sets with density fitting. Elements beyond Kr have scalar-relativistic core potentials, and lighter ones no relativity.", "search": "The learned potential OrbMol-v2 searched each molecule's shapes, conformers and spins. It sought the path from random guesses with the bonds half made, and by drawing the free molecules together, and followed each saddle down on both sides. Isomers of one complex are taken to interconvert freely.", "structures": "The lowest few forms of each molecule and the lowest path's saddles were relaxed in ωB97X-D3(BJ), in def2-TZVP with def2-SVP on C and H. So were that path's intermediates, and the reactants' complex and the deepest one where the potential binds them by over 34 kJ/mol, in one whole spin. That functional also gave the harmonic vibrations (by finite differences), the dipoles, the Mayer bond orders and the Hirshfeld charges, whose free atoms are spherical, spin-restricted Hartree–Fock ones.", "energies": "Single points on those structures in def2-TZVPD, with no counterpoise correction. ωB97M-V is the main method, and each molecule has the spin that is lowest in it. Open shells are unrestricted, and so is a singlet saddle, pair's complex or molecule with a partly filled d shell, where ωB97X-D3(BJ) finds that lower. Those states were tested for stability only in that functional, from which the others start. The d⁰ molecules of Cr, Ru and Os were tested too, unless a doubt says otherwise, but are taken as open shells only where all four functionals prefer that by 8 kJ/mol or more, since exact exchange favours it. Other singlet molecules are restricted and untested. r²SCAN has no exact exchange, and usually puts barriers too low. Spin–orbit coupling is left out, but for the levels of free O, OH and halogen atoms, which are from separate first-order PBE0 runs in our DFT code.", "thermal_terms": "Ideal gases at 1 bar, of rigid rotors with unscaled harmonic vibrations, each in one conformer. The entropy of modes under about 100 cm⁻¹ is damped by Grimme's formula. All the methods share these terms.", "rates": "Transition-state theory from the free reactants over each saddle, with Eckart's tunnelling. That is in series with their meeting, as hard spheres 5 Å across, and with the products' parting, by detailed balance with such a meeting (or for a single product, with its falling apart at kT/h). They're forward rates, in the limit of high pressure, with any complex in a steady state. An error of 10 kJ/mol changes one eightfold at 300 °C. The shared entropies' error can be tenfold too, and isn't in the spread."}, "known_errors": ["Against measurements on small molecules, ωB97M-V missed three of our five marks. Its reaction enthalpies are off by 7 kJ/mol on average (8%) in 27 cases with no transition metal, which passed, and by 20 (24%) in 14 with one, which missed. Its 16 rates of abstraction are off threefold on average, which passed. Its 12 other rates are off twentyfold, and their changes between like cases by 106%, which missed. The worst are its only two of transition metals: Ti(NMe2)4 with NH3 is ten million times too slow, for no known reason, and Fe(CO)4 with H2, which changes spin, 20,000 times too fast. Its 20 activation energies are off by 7 kJ/mol (42%), which missed. In that order CCSD(T), which lacks that Ti case, is off by 6%, 16%, elevenfold, eightfold and 21%. Four more cases have no calculated rate. Nearly all the rates are of silanes and germanes, and none is of Mo, W, Ru, Rh or Ir, nor of an exchange between centres, a silylation, an addition to an oxo or a transfer of O.", "In 47 random cases with a rate, most of them small, a separate search from other random starts gave one over ten times higher in 1 (2%), by 300,000 times, and over ten times lower in 2.", "DFT refines only the potential's lowest saddle for a stage, unless that fails. ", "No site's model was checked against a measurement on a surface. So a small difference between two sites may be chance."], "molecules": {"Hf(N(CH3)2)3Cp": {"spin": "singlet", "reacting_bonds": ["Hf–N 2.05 Å, order 1.04"], "charges_e": ["Hf +0.63"], "dipole_D": 0.23, "symmetry_number": 1}, "Si(OH)(NH2)3": {"spin": "singlet", "reacting_bonds": ["H–O 0.96 Å, order 0.94"], "dipole_D": 1.44, "symmetry_number": 1}, "Hf(OSi(NH2)3)(N(CH3)2)2Cp": {"spin": "singlet", "reacting_bonds": ["Hf–O 1.97 Å, order 1.00"], "charges_e": ["Hf +0.67"], "dipole_D": 1.15, "symmetry_number": 1}, "HN(CH3)2": {"spin": "singlet", "reacting_bonds": ["H–N 1.01 Å, order 0.98"], "dipole_D": 1.07, "symmetry_number": 1}}, "reaction_enthalpy_at_298_K_kJ_mol": {"ωB97M-V": -94.0, "PW6B95-D3(BJ)": -93.9, "PBE0-D3(BJ)": -91.1, "r²SCAN-D4": -92.6, "range": "2.9 kJ/mol, 3% of their mean size", "signs": "agree"}, "of_which_zero_point_kJ_mol": 5.3, "reaction_entropy_at_298_K_J_mol_K": -22.5, "ωB97M-V_reaction_free_energy_at_1_bar_kJ_mol": {"100 °C": -85.2, "200 °C": -82.2, "300 °C": -79.0, "400 °C": -75.6}, "paths": [{"whole_spin": "singlet", "tries": 88, "path": "The lowest found. A lower one may exist.", "stages": [{"no_barrier": "On the potential the free reactants can fall together into the products' complex with no barrier. ωB97X-D3(BJ) single points at 21 places on that approach, from +7 to -166 kJ/mol over those molecules in their lowest spins, show none over 4 kJ/mol, though one between two of them wouldn't show, and that functional and basis tend to bind more than ωB97M-V does."}], "lowest_complexes_found": [{"what": "the products' complex", "enthalpy_over_the_free_reactants_at_298_K_kJ_mol": {"ωB97M-V": -150.8, "PW6B95-D3(BJ)": -144.5, "PBE0-D3(BJ)": -139.4, "r²SCAN-D4": -141.1, "range": "11.4 kJ/mol, 8% of their mean size", "signs": "agree"}, "entropy_at_298_K_J_mol_K": -225.8, "parting": ["Hf–N 2.49 Å, order 0.31", "H–O 2.58 Å, order 0.00"], "forming": ["Hf–O 2.03 Å, order 0.79", "H–N 1.02 Å, order 0.92"], "charge_on_the_first_reactants_atoms_e": 0.15}, {"what": "the reactants' complex", "enthalpy_over_the_free_reactants_at_298_K_kJ_mol": {"ωB97M-V": -40.4, "PW6B95-D3(BJ)": -39.5, "PBE0-D3(BJ)": -40.8, "r²SCAN-D4": -39.8, "range": "1.3 kJ/mol, 3% of their mean size", "signs": "agree"}, "entropy_at_298_K_J_mol_K": -201.1, "parting": ["Hf–N 2.11 Å, order 0.81", "H–O 0.99 Å, order 0.81"], "forming": ["Hf–O 3.84 Å, order 0.06", "H–N 1.85 Å, order 0.07"], "charge_on_the_first_reactants_atoms_e": 0.08}]}], "rates": {"no_saddle": "The methods enter only by the reaction's free energy, so their agreement says nothing of the rate's error.", "°C": [100, 200, 300, 400], "log10_rate_constant_cm3_per_molecule_and_s": {"hard spheres": [-9.6, -9.5, -9.5, -9.5]}, "ωB97M-V_log10_chance_per_collision": [0.0, 0.0, 0.0, 0.0], "ωB97M-V_limited_at_300_°C_by": "the reactants' meeting, so this is only a ceiling, and the need to line up can make the real rate far lower"}, "run_times": ["search over shapes, conformers and spins, with the learned potential OrbMol-v2, 2 runs (38 to 40 atoms): 221 to 230 s each on 16 vCPUs (AMD EPYC, Intel Xeon).", "ωB97X-D3(BJ) relaxations and vibrations, and single points in four functionals, in PySCF (38 atoms): 7,710 s on 16 vCPUs (AMD EPYC).", "search over shapes, conformers and spins, with the learned potential OrbMol-v2, 2 runs (10 to 12 atoms): 25 s each on 4 vCPUs (AMD EPYC, Intel Xeon).", "ωB97X-D3(BJ) relaxations and vibrations, and single points in four functionals, in PySCF (12 atoms): 212 s on 8 vCPUs (AMD EPYC).", "ωB97X-D3(BJ) relaxations and vibrations, and single points in four functionals, in PySCF (40 atoms): 7,014 s on 32 vCPUs (AMD EPYC).", "ωB97X-D3(BJ) relaxations and vibrations, and single points in four functionals, in PySCF (10 atoms): 95 s on 4 vCPUs (AMD EPYC).", "search for a reaction's path, with the learned potential OrbMol-v2 (50 atoms): 3,733 s on 16 vCPUs (AMD EPYC).", "ωB97X-D3(BJ) single points along a path, in PySCF (50 atoms): 2,612 s on 32 vCPUs (Intel Xeon).", "ωB97X-D3(BJ) relaxation of a complex, its vibrations, and single points in four functionals, in PySCF, 2 runs (50 atoms): 17,301 to 20,585 s each on 32 vCPUs (AMD EPYC)."]}